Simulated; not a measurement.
{"material": "P6₃/mmc Zn(0001) on I4/mmm Ca₂ZnN₂(001)", "family": "metals on semiconductors and insulators", "design": {"substrate": "Ca2ZnN2", "film": "Zn", "fit": 1}, "method": "One abrupt interface between two stoichiometric slabs in vacuum, at 0 K, with the film strained to the substrate. Indices are on the axes of each space group's standard setting. Each crystal was relaxed beforehand in r²SCAN+rVV10 in VASP. The learned potential PET-MAD ranked its faces and endings, and with D3 chose the arrangement, and but for magnetic metals and some other magnets set the film's thinning and inner displacements and each slab's far face, which DFT holds as they are. r²SCAN+rVV10 in our DFT code (PAW, 480 eV, dipole correction) relaxed up to 6 Å on each side of the interface, and the same atoms of each slab alone, for up to three pairs of endings. The values are those of the pair with the highest work of separation less the cost of its two cuts, which is the potential's less what the bare slabs gain in DFT. Band edges are those of the unstrained bulk crystals in HSE06, plus any spin–orbit shift from r²SCAN in VASP, lined up by the atoms' potentials in each slab's middle, and followed to the interface along any field there.", "check_against_measurements": {"summary": "The barriers were compared with published measurements on 249 pairs, whatever face was measured and with a pair's two barriers related by its measured gap, and were 0.45 eV off for electrons and 0.53 for holes (root mean square), with the largest misses on wide gaps. Their differences between two substrates under one metal beat predicting none, though for electrons only narrowly without the gaps of over 5 eV, but those between two metals on one substrate didn't: they were 0.44 eV off against 0.38, though 70% of those measured at 0.2 eV or more had the right sign. The works were compared with those of 62 pairs, mostly from liquid drops on ceramics or glass and then raised by 28% (the median by which the solid metals' calculated surface energies exceed their liquids' measured surface tensions), and were 0.76 J/m² too high on average, most of all on nitrides, SiC and diamond, and their differences were worse than predicting none (1.04 against 0.54 J/m²). The dipole is unchecked. Where two metals' barriers were calculated to differ by 0.65 eV or more, the measured difference was typically a third of that, so a ranking of metals is the calculation's, and may not hold in real contacts. The 25 electron barriers that were calculated at 0.6 eV or less, with 1.5 eV or more for holes, were 0.5 eV too low on average. About a fifth of the library was added after this comparison: most of its magnets, ordered alloys and semimetals, every crystal of over 24 atoms, and those with Pr, Nd or a noble gas. Eleven electron barriers with those metals, seven of them Cr's, were then 0.77 eV off, or 0.43 without Cr on BN, which was 2.2 eV too low. Three more were stopped unfinished.", "properties": {"electron barrier": {"bar": "missed, with an error in a change of substrate of 0.63 eV, against a bar of 0.40 and 1.31 for predicting no change", "least_change_taken_as_resolved": "0.65 eV"}, "hole barrier": {"bar": "missed, with an error in a change of substrate of 0.80 eV, against a bar of 0.40 and 1.71 for predicting no change", "least_change_taken_as_resolved": "0.8 eV"}}, "failed": {"a barrier's change between two metals on one substrate": "an error of 0.44 eV, against a bar of 0.40 and 0.38 for predicting no change", "work of separation": "an error in a change of 1.04 J/m², against a bar of 0.45 and 0.54 for predicting no change"}}, "warnings": ["Nothing tests how far the two crystals would react in time, or whether this interface could be grown. Other faces, endings or oxygen contents can give very different values."], "caution": "Some of these results are doubtful; see the notes after them.", "substrate": {"formula": "Ca2ZnN2", "space_group": "I4/mmm", "lattice_lengths_A": [3.563, 3.563, 12.53], "face": "(001)", "cells_in_the_ending": 1, "outer_planes_before_relaxing": "CaN, Zn at 2.0 Å", "on_the_relaxed_bare_face": "each element's outermost atom lies at a depth of 0.0 Å for Ca, 0.2 Å for N and 2.0 Å for Zn", "hse06_gap_eV": 1.6, "r2scan_rvv10_gap_without_spin_orbit_coupling_eV": 0.94, "spin_orbit_coupling_included": true, "bare_ionisation_energy_eV": 2.53, "bare_electron_affinity_eV": 0.93}, "film": {"formula": "Zn", "space_group": "P6_3/mmc", "lattice_lengths_A": [2.628, 2.628, 4.727], "face": "(0001)", "cells_in_the_ending": 1, "outer_planes_before_relaxing": "Zn, Zn at 2.4 Å", "note": "The lattice lengths are the unstrained crystal's, and the bare levels the strained film's.", "bare_work_function_eV": 4.32}, "fit": "15 cells of Zn(0001) on 7 of Ca₂ZnN₂(001), with [1-210] along [2-10], in 88.9 Å² and 215 atoms; the film is strained by +1.5% and −2.4% in the plane and +1.4% along its normal", "values": {"electron_barrier_eV": 0.78, "hole_barrier_eV": 0.82, "work_of_separation_J_per_m2": 1.0, "shortest_distance_across_A": 2.01, "interface_dipole_eV": 2.61}, "standard_errors": {}, "definitions": {"electron_barrier_eV": "The substrate's conduction edge less the Fermi level.", "hole_barrier_eV": "The Fermi level less the substrate's valence edge.", "work_of_separation_J_per_m2": "The energy to part the interface into two relaxed slabs, with the film still strained.", "shortest_distance_across_A": "The shortest distance between an atom of the substrate and one of the film.", "interface_dipole_eV": "How far joining raises the film's levels against the substrate's, from where a common vacuum level puts them."}, "search": ["the learned potential PET-MAD, with D3's dispersion, relaxed 32 placings, and has a work of separation of 1.19 J/m² for this one", "Ca₂ZnN₂ ends, before relaxing and in one cell of its face, in CaN, Zn at 2.0 Å", "Zn ends, before relaxing and in one cell of its face, in Zn, Zn at 2.4 Å"], "other_endings": [], "bonding": "shortest distance across 2.01 Å (Zn–N, the film's atom first); contacts within 1.17 times their covalent radii and 0.7 Å of both atoms' shortest: Zn–N 4.5 per nm² at 2.01–2.03 Å, Zn–Ca 14.6 per nm² at 3.06–3.46 Å", "structure": {"cell_A": [[3.563, 7.127, 0.0], [-10.69, 3.563, 0.0], [0.0, 0.0, 50.4]], "symbols": "Ca N Zn N Ca Ca N Zn N Ca Ca N Zn N Ca Ca N Zn N Ca Ca N Zn N Ca Ca N Zn N Ca Ca N Zn N Ca Ca N Zn N Ca Ca N Zn N Ca Ca N Zn N Ca Ca N Zn N Ca Ca N Zn N Ca Ca N Zn N Ca Ca N Zn N Ca Ca N Zn N Ca Ca N Zn N Ca Ca N Zn N Ca Ca N Zn N Ca Ca N Zn N Ca Ca N Zn N Ca Ca N Zn N Ca Ca N Zn N Ca Ca N Zn N Ca Ca N Zn N Ca Ca N Zn N Ca Ca N Zn N Ca Ca N Zn N Ca Ca N Zn N Ca Zn Zn Zn Zn Zn Zn Zn Zn Zn Zn Zn Zn Zn Zn Zn Zn Zn Zn Zn Zn Zn Zn Zn Zn Zn Zn Zn Zn Zn Zn Zn Zn Zn Zn Zn Zn Zn Zn Zn Zn Zn Zn Zn Zn Zn Zn Zn Zn Zn Zn Zn Zn Zn Zn Zn Zn Zn Zn Zn Zn Zn Zn Zn Zn Zn Zn Zn Zn Zn Zn Zn Zn Zn Zn Zn", "substrate_atoms": 140, "positions_from_the_learned_potential_A": [[-7.13, 3.56, 7.65], [-5.35, 5.35, 7.9], [-5.34, 5.35, 9.72], [-5.34, 5.34, 11.54], [-7.13, 3.56, 11.74], [-5.34, 5.34, 13.91], [-3.56, 7.13, 14.12], [-7.13, 3.56, 15.95], [-7.13, 3.56, 17.78], [-5.34, 5.34, 17.99], [-7.13, 3.56, 20.18], [-5.34, 5.34, 20.39], [-5.34, 5.34, 22.22], [-5.34, 5.34, 24.04], [-7.13, 3.56, 24.25], [-5.35, 5.34, 26.44], [-3.56, 7.13, 26.67], [-7.08, 3.55, 28.5], [-7.07, 3.53, 30.34], [-5.34, 5.33, 30.63], [-7.13, 7.13, 7.65], [-5.35, 8.91, 7.9], [-5.34, 8.91, 9.72], [-5.34, 8.91, 11.54], [-7.13, 7.13, 11.74], [-5.34, 8.91, 13.91], [-7.13, 3.56, 14.12], [-7.13, 7.13, 15.95], [-7.13, 7.13, 17.78], [-5.34, 8.91, 17.99], [-7.13, 7.13, 20.18], [-5.34, 8.91, 20.39], [-5.34, 8.91, 22.22], [-5.34, 8.91, 24.04], [-7.13, 7.13, 24.25], [-5.35, 8.92, 26.42], [-7.13, 3.56, 26.69], [-7.15, 7.11, 28.52], [-7.15, 7.12, 30.37], [-5.47, 9.02, 30.38], [-3.56, 3.56, 7.65], [-1.78, 5.35, 7.9], [-1.78, 5.35, 9.72], [-1.78, 5.34, 11.54], [-3.56, 3.56, 11.74], [-1.78, 5.34, 13.91], [-0.0, 7.13, 14.12], [-3.56, 3.56, 15.95], [-3.56, 3.56, 17.78], [-1.78, 5.34, 17.99], [-3.56, 3.56, 20.18], [-1.78, 5.34, 20.39], [-1.78, 5.34, 22.22], [-1.78, 5.34, 24.04], [-3.56, 3.56, 24.25], [-1.77, 5.34, 26.42], [-0.0, 7.13, 26.55], [-3.54, 3.56, 28.57], [-3.55, 3.52, 30.42], [-1.65, 5.28, 30.66], [-3.56, 7.13, 7.65], [-5.35, 1.78, 7.9], [-5.34, 1.78, 9.72], [-1.78, 8.91, 11.54], [-3.56, 7.13, 11.74], [-5.34, 1.78, 13.91], [-3.56, 3.56, 14.12], [-3.56, 7.13, 15.95], [-3.56, 7.13, 17.78], [-5.34, 1.78, 17.99], [-3.56, 7.13, 20.18], [-1.78, 8.91, 20.39], [-1.78, 8.91, 22.22], [-5.34, 1.78, 24.04], [-3.56, 7.13, 24.25], [-1.77, 8.9, 26.42], [-3.57, 3.56, 26.75], [-3.59, 7.11, 28.49], [-3.59, 7.11, 30.32], [-1.65, 8.73, 30.4], [-10.69, 3.56, 7.65], [-8.91, 5.35, 7.9], [-8.91, 5.35, 9.72], [-8.91, 5.34, 11.54], [-7.13, 10.69, 11.74], [-8.91, 5.34, 13.91], [-7.13, 7.13, 14.12], [0.0, 0.0, 15.95], [-10.69, 3.56, 17.78], [-8.91, 5.34, 17.99], [0.0, 0.0, 20.18], [-8.91, 5.34, 20.39], [-8.91, 5.34, 22.22], [-8.91, 5.34, 24.04], [0.0, 0.0, 24.25], [-8.92, 5.35, 26.42], [-7.13, 7.12, 26.71], [-0.02, 0.02, 28.35], [-10.68, 3.58, 30.16], [-9.02, 5.36, 30.64], [0.0, 3.56, 7.65], [1.78, 5.35, 7.9], [1.78, 5.35, 9.72], [1.78, 5.34, 11.54], [0.0, 3.56, 11.74], [1.78, 5.34, 13.91], [3.56, 7.13, 14.12], [0.0, 3.56, 15.95], [0.0, 3.56, 17.78], [1.78, 5.34, 17.99], [0.0, 3.56, 20.18], [1.78, 5.34, 20.39], [1.78, 5.34, 22.22], [1.78, 5.34, 24.04], [0.0, 3.56, 24.25], [1.78, 5.35, 26.4], [-0.0, 0.0, 26.55], [-0.0, 3.55, 28.39], [-0.01, 3.53, 30.2], [1.7, 5.38, 30.57], [0.0, 7.13, 7.65], [-1.78, 1.78, 7.9], [-1.78, 1.78, 9.72], [-1.78, 1.78, 11.54], [0.0, 7.13, 11.74], [-1.78, 1.78, 13.91], [-0.0, 3.56, 14.12], [0.0, 7.13, 15.95], [0.0, 7.13, 17.78], [-1.78, 1.78, 17.99], [0.0, 7.13, 20.18], [-1.78, 1.78, 20.39], [-1.78, 1.78, 22.22], [-1.78, 1.78, 24.04], [0.0, 7.13, 24.25], [-1.78, 1.78, 26.4], [0.0, 3.57, 26.57], [0.03, 7.08, 28.35], [0.02, 7.06, 30.15], [-1.68, 1.69, 30.56], [-2.69, 5.47, 42.75], [-4.04, 6.11, 40.35], [-2.7, 5.46, 38.04], [-4.04, 6.07, 35.86], [-2.75, 5.54, 33.63], [-5.3, 5.23, 42.75], [-6.65, 5.87, 40.35], [-5.31, 5.22, 38.04], [-6.61, 5.75, 35.85], [-5.31, 5.98, 33.64], [1.35, 3.57, 42.75], [0.0, 4.21, 40.35], [1.34, 3.56, 38.04], [-0.02, 4.2, 35.76], [1.32, 3.58, 33.47], [-1.26, 3.33, 42.75], [-2.61, 3.97, 40.35], [-1.27, 3.32, 38.04], [-2.73, 3.94, 35.74], [-1.27, 3.38, 33.46], [-3.87, 3.09, 42.75], [-5.22, 3.73, 40.35], [-3.88, 3.09, 38.04], [-5.41, 3.44, 34.38], [-3.64, 3.34, 32.4], [-6.49, 2.85, 42.75], [-7.84, 3.49, 40.35], [-6.5, 2.85, 38.04], [-7.81, 3.43, 35.72], [-6.96, 3.11, 32.26], [-7.91, 4.99, 42.75], [-9.26, 5.63, 40.35], [-7.92, 4.99, 38.04], [-9.26, 5.61, 35.78], [-7.82, 5.06, 33.62], [0.16, 1.19, 42.75], [-1.19, 1.83, 40.35], [0.15, 1.18, 38.04], [-1.23, 1.85, 35.78], [0.17, 1.16, 33.49], [-2.45, 0.95, 42.75], [-3.8, 1.59, 40.35], [-2.46, 0.95, 38.04], [-3.9, 1.69, 35.77], [-2.5, 1.03, 33.5], [-1.5, 7.84, 42.75], [-2.85, 8.48, 40.35], [-1.51, 7.84, 38.04], [-2.88, 8.49, 35.76], [-1.54, 8.05, 33.46], [-4.11, 7.6, 42.75], [-5.46, 8.24, 40.35], [-4.12, 7.6, 38.04], [-5.47, 8.15, 35.68], [-3.76, 7.48, 32.27], [-5.54, 9.74, 42.75], [-6.89, 10.38, 40.35], [-5.55, 9.74, 38.04], [-6.88, 10.33, 35.72], [-5.51, 9.53, 33.45], [2.54, 5.94, 42.75], [1.19, 6.58, 40.35], [2.53, 5.94, 38.04], [1.18, 6.6, 35.77], [2.6, 5.89, 33.52], [-0.07, 5.7, 42.75], [-1.42, 6.34, 40.35], [-0.08, 5.7, 38.04], [-1.43, 6.37, 35.77], [-0.06, 5.79, 33.51], [-6.72, 7.37, 42.75], [-8.08, 8.01, 40.35], [-6.73, 7.36, 38.04], [-8.07, 7.96, 35.77], [-7.03, 7.3, 32.34]], "relaxed_positions_A": [[-7.13, 3.56, 7.65], [-5.35, 5.35, 7.9], [-5.34, 5.35, 9.72], [-5.34, 5.34, 11.54], [-7.13, 3.56, 11.74], [-5.34, 5.34, 13.91], [-3.56, 7.13, 14.12], [-7.13, 3.56, 15.95], [-7.13, 3.56, 17.78], [-5.34, 5.34, 17.99], [-7.13, 3.56, 20.18], [-5.34, 5.34, 20.39], [-5.34, 5.34, 22.22], [-5.34, 5.34, 24.04], [-7.13, 3.56, 24.25], [-5.34, 5.34, 26.46], [-3.57, 7.12, 26.68], [-7.07, 3.53, 28.52], [-7.08, 3.53, 30.36], [-5.34, 5.32, 30.65], [-7.13, 7.13, 7.65], [-5.35, 8.91, 7.9], [-5.34, 8.91, 9.72], [-5.34, 8.91, 11.54], [-7.13, 7.13, 11.74], [-5.34, 8.91, 13.91], [-7.13, 3.56, 14.12], [-7.13, 7.13, 15.95], [-7.13, 7.13, 17.78], [-5.34, 8.91, 17.99], [-7.13, 7.13, 20.18], [-5.34, 8.91, 20.39], [-5.34, 8.91, 22.22], [-5.34, 8.91, 24.04], [-7.13, 7.13, 24.25], [-5.35, 8.91, 26.43], [-7.12, 3.56, 26.7], [-7.14, 7.12, 28.54], [-7.14, 7.13, 30.37], [-5.46, 9.02, 30.41], [-3.56, 3.56, 7.65], [-1.78, 5.35, 7.9], [-1.78, 5.35, 9.72], [-1.78, 5.34, 11.54], [-3.56, 3.56, 11.74], [-1.78, 5.34, 13.91], [0.0, 7.13, 14.12], [-3.56, 3.56, 15.95], [-3.56, 3.56, 17.78], [-1.78, 5.34, 17.99], [-3.56, 3.56, 20.18], [-1.78, 5.34, 20.39], [-1.78, 5.34, 22.22], [-1.78, 5.34, 24.04], [-3.56, 3.56, 24.25], [-1.77, 5.34, 26.44], [-0.0, 7.13, 26.55], [-3.55, 3.54, 28.57], [-3.56, 3.5, 30.43], [-1.68, 5.26, 30.65], [-3.56, 7.13, 7.65], [-5.35, 1.78, 7.9], [-5.34, 1.78, 9.72], [-1.78, 8.91, 11.54], [-3.56, 7.13, 11.74], [-5.34, 1.78, 13.91], [-3.56, 3.56, 14.12], [-3.56, 7.13, 15.95], [-3.56, 7.13, 17.78], [-5.34, 1.78, 17.99], [-3.56, 7.13, 20.18], [-1.78, 8.91, 20.39], [-1.78, 8.91, 22.22], [-5.34, 1.78, 24.04], [-3.56, 7.13, 24.25], [-1.77, 8.89, 26.43], [-3.57, 3.56, 26.75], [-3.6, 7.12, 28.5], [-3.58, 7.08, 30.32], [-1.64, 8.72, 30.43], [-10.69, 3.56, 7.65], [-8.91, 5.35, 7.9], [-8.91, 5.35, 9.72], [-8.91, 5.34, 11.54], [-7.13, 10.69, 11.74], [-8.91, 5.34, 13.91], [-7.13, 7.13, 14.12], [0.0, 0.0, 15.95], [-10.69, 3.56, 17.78], [-8.91, 5.34, 17.99], [0.0, 0.0, 20.18], [-8.91, 5.34, 20.39], [-8.91, 5.34, 22.22], [-8.91, 5.34, 24.04], [0.0, 0.0, 24.25], [-8.92, 5.34, 26.43], [-7.12, 7.12, 26.71], [-0.02, 0.02, 28.36], [-10.68, 3.57, 30.15], [-9.0, 5.36, 30.65], [0.0, 3.56, 7.65], [1.78, 5.35, 7.9], [1.78, 5.35, 9.72], [1.78, 5.34, 11.54], [0.0, 3.56, 11.74], [1.78, 5.34, 13.91], [3.56, 7.13, 14.12], [0.0, 3.56, 15.95], [0.0, 3.56, 17.78], [1.78, 5.34, 17.99], [0.0, 3.56, 20.18], [1.78, 5.34, 20.39], [1.78, 5.34, 22.22], [1.78, 5.34, 24.04], [0.0, 3.56, 24.25], [1.78, 5.34, 26.41], [0.0, -0.0, 26.55], [-0.0, 3.55, 28.4], [-0.0, 3.53, 30.2], [1.7, 5.38, 30.57], [0.0, 7.13, 7.65], [-1.78, 1.78, 7.9], [-1.78, 1.78, 9.72], [-1.78, 1.78, 11.54], [0.0, 7.13, 11.74], [-1.78, 1.78, 13.91], [0.0, 3.56, 14.12], [0.0, 7.13, 15.95], [0.0, 7.13, 17.78], [-1.78, 1.78, 17.99], [0.0, 7.13, 20.18], [-1.78, 1.78, 20.39], [-1.78, 1.78, 22.22], [-1.78, 1.78, 24.04], [0.0, 7.13, 24.25], [-1.78, 1.78, 26.42], [0.0, 3.56, 26.58], [0.02, 7.08, 28.36], [0.01, 7.05, 30.15], [-1.69, 1.68, 30.57], [-2.69, 5.49, 42.75], [-4.04, 6.13, 40.35], [-2.7, 5.48, 38.04], [-4.04, 6.11, 35.85], [-2.73, 5.54, 33.62], [-5.31, 5.25, 42.75], [-6.66, 5.89, 40.35], [-5.32, 5.25, 38.04], [-6.63, 5.81, 35.84], [-5.3, 5.96, 33.64], [1.34, 3.59, 42.75], [-0.01, 4.23, 40.35], [1.33, 3.58, 38.04], [-0.04, 4.23, 35.76], [1.33, 3.59, 33.5], [-1.27, 3.35, 42.75], [-2.62, 3.99, 40.35], [-1.28, 3.35, 38.04], [-2.75, 3.96, 35.75], [-1.26, 3.4, 33.48], [-3.88, 3.11, 42.75], [-5.23, 3.75, 40.35], [-3.89, 3.11, 38.04], [-5.4, 3.52, 34.54], [-3.64, 3.3, 32.44], [-6.5, 2.88, 42.75], [-7.85, 3.52, 40.35], [-6.5, 2.87, 38.04], [-7.81, 3.46, 35.74], [-6.94, 3.07, 32.31], [-7.92, 5.01, 42.75], [-9.27, 5.65, 40.35], [-7.93, 5.01, 38.04], [-9.27, 5.63, 35.78], [-7.81, 5.05, 33.61], [0.16, 1.21, 42.75], [-1.19, 1.85, 40.35], [0.15, 1.21, 38.04], [-1.24, 1.88, 35.77], [0.16, 1.18, 33.55], [-2.46, 0.98, 42.75], [-3.81, 1.62, 40.35], [-2.47, 0.97, 38.04], [-3.9, 1.7, 35.77], [-2.49, 1.03, 33.53], [-1.51, 7.86, 42.75], [-2.86, 8.5, 40.35], [-1.52, 7.86, 38.04], [-2.91, 8.51, 35.76], [-1.54, 8.12, 33.48], [-4.12, 7.63, 42.75], [-5.47, 8.27, 40.35], [-4.13, 7.62, 38.04], [-5.48, 8.18, 35.71], [-3.74, 7.48, 32.3], [-5.55, 9.76, 42.75], [-6.9, 10.4, 40.35], [-5.55, 9.76, 38.04], [-6.89, 10.36, 35.73], [-5.53, 9.55, 33.47], [2.53, 5.96, 42.75], [1.18, 6.6, 40.35], [2.52, 5.96, 38.04], [1.16, 6.62, 35.78], [2.57, 5.92, 33.51], [-0.08, 5.73, 42.75], [-1.43, 6.37, 40.35], [-0.09, 5.72, 38.04], [-1.45, 6.39, 35.77], [-0.07, 5.81, 33.54], [-6.73, 7.39, 42.75], [-8.08, 8.03, 40.35], [-6.74, 7.38, 38.04], [-8.07, 7.99, 35.77], [-7.03, 7.32, 32.38]], "largest_force_eV_per_A": 0.062}, "notes_on_the_results": {"known_limit": "Against measurements of liquid metals on crystals with a gap, this method's works of separation did worse than predicting no change. They are those of ideal, clean faces, and can be many times the measured ones, above all on diamond, SiC and nitrides. Our DFT code often warns that a k-mesh, which is shifted off Γ, lacks the crystal's symmetry. For 107 bulk crystals with that warning, the HSE06 gaps were within 0.1 eV of VASP's. Its effect on the slabs is untested. "}, "run_times": ["structure search with the learned potential PET-MAD and D3 (215 atoms): 346 s on 16 vCPUs (AMD EPYC).", "r²SCAN+rVV10 potentials and edges of a bulk crystal in our DFT code (5 atoms): 7 s on 16 vCPUs (Intel Xeon).", "HSE06 band edges of a bulk crystal in our DFT code (5 atoms): 6 s on 16 vCPUs (AMD EPYC).", "r²SCAN+rVV10 relaxation of a slab in our DFT code, 3 runs (75 to 215 atoms): 73 to 783 s each on 16 vCPUs (Intel Xeon).", "r²SCAN+rVV10 single point of a slab in our DFT code (215 atoms): 365 s on 60 vCPUs (Intel Xeon).", "r²SCAN+rVV10 single point of a slab in our DFT code, 2 runs (75 to 140 atoms): 82 to 179 s each on 16 vCPUs (AMD EPYC, Intel Xeon)."]}